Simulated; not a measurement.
{"material": "IrO2", "structure_type": "space group P4_2/mnm", "space_group": "P4_2/mnm (136)", "method": "Plane-wave PAW DFT, on a perfect, fully ordered crystal. r²SCAN, PBEsol and RPBE each relaxed it at 0 K within its space group, and searched its primitive cell for a lower electronic or magnetic state. Each keeps its own lattice. The main method is r²SCAN, whose lattice and moments any further method takes, with no such search. Spin–orbit coupling is left out unless it's named. The values are thermal means at 295 K over the interpolated bands' Fermi surface, of both spins. ρλ is the resistivity times the mean free path if every state has the same path, and at equal specularity and reflection a lower one usually means that walls and grain boundaries cost less. Its mean is that of the mean conductivity. The ballistic conductance is per area of the named plane. Sheets are counted in the double-zone scheme where the space group sticks bands together. A separate HSE06 run did search for a lower state, and the doubts give its result. These values have no lab check of their own.", "conventional_cell_by_method": {"r²SCAN": {"a_A": 4.4879, "c_A": 3.1614}, "PBEsol": {"a_A": 4.4723, "c_A": 3.1538}, "RPBE": {"a_A": 4.5673, "c_A": 3.1925}}, "primitive_cell_in_r²SCAN": {"vectors_A": [[4.4879, 0.0, 0.0], [0.0, 4.4879, 0.0], [0.0, 0.0, 3.1614]], "fractional_sites": [["Ir", 0.0, 0.0, 0.0], ["Ir", 0.5, 0.5, 0.5], ["O", 0.3086, 0.3086, 0.0], ["O", 0.6914, 0.6914, 0.0], ["O", 0.1914, 0.8086, 0.5], ["O", 0.8086, 0.1914, 0.5]]}, "doubts": ["Some of these results are doubtful; see the notes after them."], "by_method": {"r²SCAN": {"rho_lambda_1e-16_ohm_m2": {"along a": 10.6, "along c": 15.8, "mean": 11.9}, "ballistic_conductance_1e15_S_m2": {"(001)": 0.523, "(100)": 0.687, "(110)": 0.65, "(101)": 0.579, "(111)": 0.609, "mean over all planes": 0.628}, "area_of_both_spins_per_A2": 25.6, "mean_speed_1e5_m_s": 3.74, "states_per_eV_and_atom": 0.469}, "PBEsol": {"rho_lambda_1e-16_ohm_m2": {"along a": 10.6, "along c": 15.3, "mean": 11.8}, "ballistic_conductance_1e15_S_m2": {"(001)": 0.535, "(100)": 0.69, "(110)": 0.653, "(101)": 0.588, "(111)": 0.616, "mean over all planes": 0.633}, "area_of_both_spins_per_A2": 25.8, "mean_speed_1e5_m_s": 3.77, "states_per_eV_and_atom": 0.465}, "RPBE": {"rho_lambda_1e-16_ohm_m2": {"along a": 11.0, "along c": 16.2, "mean": 12.3}, "ballistic_conductance_1e15_S_m2": {"(001)": 0.509, "(100)": 0.667, "(110)": 0.631, "(101)": 0.562, "(111)": 0.59, "mean over all planes": 0.609}, "area_of_both_spins_per_A2": 24.8, "mean_speed_1e5_m_s": 3.45, "states_per_eV_and_atom": 0.516}, "r²SCAN with spin–orbit coupling": {"rho_lambda_1e-16_ohm_m2": {"along a": 13.2, "along c": 17.9, "mean": 14.5}, "ballistic_conductance_1e15_S_m2": {"(001)": 0.437, "(100)": 0.545, "(110)": 0.54, "(101)": 0.485, "(111)": 0.512, "mean over all planes": 0.519}, "area_of_both_spins_per_A2": 21.2, "mean_speed_1e5_m_s": 3.16, "states_per_eV_and_atom": 0.464}, "LAK": {"rho_lambda_1e-16_ohm_m2": {"along a": 10.6, "along c": 16.1, "mean": 12.0}, "ballistic_conductance_1e15_S_m2": {"(001)": 0.515, "(100)": 0.688, "(110)": 0.65, "(101)": 0.575, "(111)": 0.606, "mean over all planes": 0.626}, "area_of_both_spins_per_A2": 25.5, "mean_speed_1e5_m_s": 3.69, "states_per_eV_and_atom": 0.474}, "TASK": {"rho_lambda_1e-16_ohm_m2": {"along a": 10.6, "along c": 16.2, "mean": 12.0}, "ballistic_conductance_1e15_S_m2": {"(001)": 0.515, "(100)": 0.686, "(110)": 0.651, "(101)": 0.573, "(111)": 0.605, "mean over all planes": 0.625}, "area_of_both_spins_per_A2": 25.5, "mean_speed_1e5_m_s": 3.84, "states_per_eV_and_atom": 0.455}, "HSE06": {"rho_lambda_1e-16_ohm_m2": {"along a": 10.5, "along c": 17.7, "mean": 12.1}, "ballistic_conductance_1e15_S_m2": {"(001)": 0.485, "(100)": 0.688, "(110)": 0.653, "(101)": 0.555, "(111)": 0.594, "mean over all planes": 0.618}, "area_of_both_spins_per_A2": 25.2, "mean_speed_1e5_m_s": 4.57, "states_per_eV_and_atom": 0.378}}, "mean_rho_lambda": {"range_across_methods_as_percent_of_their_mean": 21.0, "over_copper's_in_the_same_functional": {"r²SCAN": 1.82, "PBEsol": 1.82, "RPBE": 1.78, "r²SCAN with spin–orbit coupling": 2.2, "LAK": 1.82, "TASK": 1.83, "HSE06": 1.84}}, "sheets_in_r²SCAN_at_0_K_with_at_least_1_percent_of_the_area": [{"copies": 1, "form": "open", "percent_of_the_area": 100.0, "mean_speed_1e5_m_s": 3.73}], "percent_of_the_projected_states_within_0.1_eV_of_the_Fermi_level_in_r²SCAN": {"Ir s": 1, "Ir p": 1, "Ir d": 56, "O p": 42}, "notes_on_the_results": {"doubts": ["In HSE06 the program warned of a possible lower state, with a gap or unpaired spins, though true metals can get that warning too. A search of the primitive cell found one 32 meV an atom lower, with moments of up to 0.59 µB. All other HSE06 values here are of the higher state. In HSE06 the lower one's mean ρλ is 38e-16 Ω m², or 3.13 times the higher one's. Hybrids tend to overstate metals' magnetism, and no finer mesh was tried, so the real crystal may have no such state."]}, "run_times": ["r²SCAN relaxation of the crystal, with a search for lower electronic states, in the DFT code (6 atoms): 54 s on 32 vCPUs (AMD EPYC).", "PBEsol relaxation of the crystal, with a search for lower electronic states, in the DFT code (6 atoms): 46 s on 32 vCPUs (Intel Xeon).", "RPBE relaxation of the crystal, with a search for lower electronic states, in the DFT code (6 atoms): 52 s on 32 vCPUs (AMD EPYC 9755).", "r²SCAN Fermi surface, in the DFT code (6 atoms): 27 s on 16 vCPUs (Intel Xeon 6975P-C).", "PBEsol Fermi surface, in the DFT code (6 atoms): 6 s on 16 vCPUs (AMD EPYC).", "RPBE Fermi surface, in the DFT code (6 atoms): 6 s on 16 vCPUs (AMD EPYC).", "r²SCAN with spin–orbit coupling Fermi surface, in the DFT code (6 atoms): 33 s on 16 vCPUs (Intel Xeon 6975P-C).", "LAK Fermi surface, in the DFT code (6 atoms): 14 s on 16 vCPUs (Intel Xeon).", "TASK Fermi surface, in the DFT code (6 atoms): 12 s on 16 vCPUs (Intel Xeon 6975P-C).", "HSE06 Fermi surface, in the DFT code (6 atoms): 74 s on 16 vCPUs (AMD EPYC 9755).", "HSE06 Fermi surface after a search for lower electronic states, in the DFT code (6 atoms): 431 s on 16 vCPUs (Intel Xeon 6975P-C)."]}